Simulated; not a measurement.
{"formula": "AcAgO2", "space_group": "P6_3/mmc", "property": "effective masses", "method": {"name": "r²SCAN without spin–orbit coupling or phonons, as the bare bands' conductivity masses, averaged over each edge's carriers at 300 K", "program": "The DFT code and BoltzTraP2 26.3.1", "known_error": "In our tests against HSE06 with spin–orbit coupling, r²SCAN's mean masses were 8% off for the electrons of 12 semiconductors and 13% off for the holes of nine, which were mostly too light."}, "notes": ["A carrier's mass is the harmonic mean over directions.", "The distance to the next band is the least at one k-point, among the states within 0.1 eV of the edge.", "Spin–orbit coupling on its heavy atoms can change the masses markedly.", "The remaining notes are on the crystal's structure and ground state.", "r²SCAN puts Cu's and Ag's filled d levels too high, so such a compound's gap is typically 0.8 to 1.5 eV too narrow, and can close.", "With spin–orbit coupling a gap in r²SCAN is usually too narrow, so it needn't be nearer the real one than the gap without."], "values": {"electron_mass_mₑ": 0.66, "electron_masses_by_direction_mₑ": {"in the ab plane": 0.71, "along c": 0.58}, "electron_density_of_states_mass_mₑ": 0.64, "effective_density_of_conduction_states_at_300_K_per_cm3": 1.3e+19, "conduction_bottom_at": "Γ", "distance_to_the_next_conduction_band_eV": 0.76, "hole_mass_mₑ": 1.9, "hole_masses_by_direction_mₑ": {"in the ab plane": 3.1, "along c": 1.1}, "hole_density_of_states_mass_mₑ": 4.2, "effective_density_of_valence_states_at_300_K_per_cm3": 2.2e+20, "valence_top_at": "M", "distance_to_the_next_valence_band_eV": 0.03}, "structure": {"cell": {"a": 3.991, "c": 12.311}, "sites": [["Ag", "2c", "1/3", "2/3", 0.25], ["Ac", "2a", 0, 0, 0], ["O", "4f", "1/3", "2/3", 0.0848]], "relaxed_in": "r²SCAN", "starting_structure": "a guess, made by putting other elements into another crystal's structure, and relaxing or resizing it with learned potentials"}, "ground_state": {"method": "r²SCAN", "program": "dft", "energy_above_hull_meV_per_atom": 47, "magnetic_order": "none"}, "run_times": {"this_property": ["r²SCAN single point with band energies, 2 runs (8 atoms, 72 k-points): 9 s (bands at 48 k-points) and 14 s (bands at 49 k-points) on 4 vCPUs.", "r²SCAN single point with band energies, 4 runs (8 atoms, 72 k-points): from 6 s (bands at 244 k-points) to 16 s (bands at 320 k-points) on 16 vCPUs, summing to 43 s.", "BoltzTraP2, band interpolation and Boltzmann transport (8 atoms, 8 bands, 545 irreducible k-points): 43 s on 4 vCPUs (Intel Xeon).", "Together these used 16 vCPU-minutes."]}}